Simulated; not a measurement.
{"material": "C2/c SrSiO₃(11-1) on P2₁/c As₂Se₃(010)", "family": "junctions of semiconductors and insulators", "design": {"substrate": "As2Se3", "film": "SrSiO3", "fit": 1}, "method": "One abrupt interface between two stoichiometric slabs in vacuum, at 0 K, with the film strained to the substrate. Indices are on the axes of each space group's standard setting. Each crystal was relaxed beforehand in r²SCAN+rVV10 in VASP. The learned potential PET-MAD ranked its faces and endings, and with D3 chose the arrangement, and but for magnetic metals and some other magnets set the film's thinning and inner displacements and each slab's far face, which DFT holds as they are. r²SCAN+rVV10 in our DFT code (PAW, 480 eV, dipole correction) relaxed up to 6 Å on each side of the interface, and the same atoms of each slab alone, for up to three pairs of endings. The values are those of the pair with the highest work of separation less the cost of its two cuts, which is the potential's less what the bare slabs gain in DFT. Band edges are those of the unstrained bulk crystals in HSE06, plus any spin–orbit shift from r²SCAN in VASP, lined up by the atoms' potentials in each slab's middle, and followed to the interface along any field there.", "check_against_measurements": {"summary": "The valence offsets were compared with published measurements on 103 pairs, whatever face was measured, and the conduction offsets on 40, many of them derived from measured gaps. They were 0.91 and 0.93 eV off (root mean square). Half of the valence offsets were within 0.38 eV, but 19 missed by over 1 eV, and the worst by 3.9 eV. Sorted afterwards, those with a face that is said to be made neutral by a partly filled plane, or with a warning of a field, did no better than predicting no change, and those with a gap of over 6 eV were about 1.2 eV off. The work and the dipole are unchecked. About a fifth of the library was added after this comparison: most of its magnets, ordered alloys and semimetals, every crystal of over 24 atoms, and those with Pr, Nd or a noble gas.", "properties": {"valence offset": {"bar": "missed, with a mean error in a change of 0.92 eV, against a bar of 0.35 and 1.76 for predicting no change", "least_change_taken_as_resolved": "0.95 eV"}, "conduction offset": {"bar": "missed, with a mean error in a change of 0.70 eV, against a bar of 0.35 and 1.42 for predicting no change", "least_change_taken_as_resolved": "0.95 eV"}}}, "warnings": ["Only those faces of SrSiO₃ that have small cells were tried, so it may have one of lower energy.", "Nothing tests how far the two crystals would react in time, or whether this interface could be grown. Other faces, endings or oxygen contents can give very different values."], "caution": "Some of these results are doubtful; see the notes after them.", "substrate": {"formula": "As2Se3", "space_group": "P2_1/c", "lattice_lengths_A": [4.306, 9.982, 12.828], "face": "(010)", "cells_in_the_ending": 1, "outer_planes_before_relaxing": "Se₂, As₂Se at 1.0 Å, As₂Se at 2.2 Å, Se₂ at 3.0 Å", "on_the_relaxed_bare_face": "each element's outermost atom lies at a depth of 0.0 Å for Se and 0.8 Å for As", "hse06_gap_eV": 1.96, "r2scan_rvv10_gap_without_spin_orbit_coupling_eV": 1.47, "spin_orbit_coupling_included": true, "bare_ionisation_energy_eV": 5.66, "bare_electron_affinity_eV": 3.69}, "film": {"formula": "SrSiO3", "space_group": "C2/c", "lattice_lengths_A": [12.29, 7.119, 10.878], "face": "(11-1)", "cells_in_the_ending": 1, "outer_planes_before_relaxing": "O, SiO₂ at 1.2 Å, Sr₂ at 1.6 Å, O₂ at 2.0 Å (the cut goes through a plane of SrSiO₃, and leaves it partly filled, with SrSiO₂)", "on_the_relaxed_bare_face": "each element's outermost atom lies at a depth of 0.0 Å for O, 0.9 Å for Si and 1.5 Å for Sr", "note": "The lattice lengths are the unstrained crystal's, and the bare levels the strained film's.", "hse06_gap_eV": 6.46, "r2scan_rvv10_gap_without_spin_orbit_coupling_eV": 5.24, "spin_orbit_coupling_included": true, "bare_ionisation_energy_eV": 8.04, "bare_electron_affinity_eV": 1.58}, "fit": "2 cells of SrSiO₃(11-1) on 3 of As₂Se₃(010), with [011] along [201], in 156.6 Å² and 390 atoms; the film is strained by +4.3% and −3.4% in the plane and +0.1% along its normal", "values": {"valence_offset_eV": -2.67, "conduction_offset_eV": 1.83, "work_of_separation_J_per_m2": 0.28, "shortest_distance_across_A": 2.07, "interface_dipole_eV": -0.29, "alignment": "straddling (type I), with the lower conduction edge in As₂Se₃ and the higher valence edge in As₂Se₃"}, "standard_errors": {}, "definitions": {"valence_offset_eV": "The film's valence edge less the substrate's.", "conduction_offset_eV": "The film's conduction edge less the substrate's.", "work_of_separation_J_per_m2": "The energy to part the interface into two relaxed slabs, with the film still strained.", "shortest_distance_across_A": "The shortest distance between an atom of the substrate and one of the film.", "interface_dipole_eV": "How far joining raises the film's levels against the substrate's, from where a common vacuum level puts them."}, "search": ["the learned potential PET-MAD, with D3's dispersion, relaxed 32 placings, and has a work of separation of 0.33 J/m² for this one", "As₂Se₃ ends, before relaxing and in one cell of its face, in Se₂, As₂Se at 1.0 Å, As₂Se at 2.2 Å, Se₂ at 3.0 Å", "SrSiO₃ ends, before relaxing and in one cell of its face, in O, SiO₂ at 1.2 Å, Sr₂ at 1.6 Å, O₂ at 2.0 Å (the cut goes through a plane of SrSiO₃, and leaves it partly filled, with SrSiO₂)"], "other_endings": [], "bonding": "shortest distance across 2.07 Å (O–As, the film's atom first); contacts within 1.17 times their covalent radii and 0.7 Å of both atoms' shortest: O–As 0.6 per nm² at 2.07 Å, Sr–Se 2.6 per nm² at 3.16–3.30 Å", "structure": {"cell_A": [[-4.416, 12.122, 0.0], [-12.919, 0.0, 0.0], [0.0, 0.0, 61.44]], "symbols": "Se Se As As Se Se As As Se Se Se Se As As Se Se As As Se Se Se Se As As Se Se As As Se Se Se Se As As Se Se As As Se Se Se Se As As Se Se As As Se Se Se Se As As Se Se As As Se Se Se Se As As Se Se As As Se Se Se Se As As Se Se As As Se Se Se Se As As Se Se As As Se Se Se Se As As Se Se As As Se Se Se Se As As Se Se As As Se Se Se Se As As Se Se As As Se Se Se Se As As Se Se As As Se Se Se Se As As Se Se As As Se Se Se Se As As Se Se As As Se Se O O Si O Sr Sr O O O Si O Si O O Sr Sr O O Si O Si O O O Sr Sr O O Si O O Si O O Sr Sr O O O Si O Si O O Sr Sr O O Si O Si O O O Sr Sr O O Si O O Si O O Sr Sr O O O Si O Si O O Sr Sr O O Si O Si O O O Sr Sr O O Si O O Si O O Sr Sr O O O Si O Si O O Sr Sr O O Si O Si O O O Sr Sr O Si O O O O Si O Sr Sr O O O Si O Si O O Sr Sr O O Si O Si O O O Sr Sr O O Si O O Si O O Sr Sr O O O Si O Si O O Sr Sr O O Si O Si O O O Sr Sr O O Si O O Si O O Sr Sr O O O Si O Si O O Sr Sr O O Si O Si O O O Sr Sr O O Si O O Si O O Sr Sr O O O Si O Si O O Sr Sr O O Si O Si O O O Sr Sr O Si O O", "substrate_atoms": 150, "positions_from_the_learned_potential_A": [[-6.3, 10.37, 6.61], [-6.23, 4.96, 6.77], [-4.76, 12.05, 7.46], [-4.67, 3.3, 7.6], [-8.28, 7.64, 7.66], [-6.08, 1.57, 8.6], [-6.87, 9.35, 8.7], [-6.87, 6.02, 8.81], [-8.44, 11.0, 9.52], [-8.4, 4.33, 9.7], [-4.49, 7.92, 11.6], [-4.44, 1.18, 11.88], [-6.0, 6.2, 12.44], [-6.0, 2.86, 12.66], [-6.81, 10.65, 12.71], [-4.6, 4.59, 13.67], [-8.21, 8.92, 13.72], [-8.1, 0.13, 13.93], [-6.64, 7.25, 14.5], [-6.59, 1.86, 14.78], [-6.44, 10.26, 16.59], [-6.39, 4.88, 16.87], [-4.93, 11.99, 17.43], [-4.82, 3.2, 17.65], [-8.43, 7.53, 17.7], [-6.22, 1.47, 18.66], [-7.02, 9.26, 18.71], [-7.03, 5.93, 18.92], [-8.59, 10.94, 19.49], [-8.54, 4.2, 19.77], [-4.49, 7.92, 21.58], [-4.44, 1.18, 21.86], [-6.0, 6.2, 22.43], [-6.0, 2.86, 22.64], [-6.81, 10.65, 22.69], [-4.6, 4.59, 23.65], [-8.21, 8.92, 23.7], [-8.1, 0.13, 23.92], [-6.64, 7.25, 24.48], [-6.59, 1.86, 24.76], [-6.29, 10.32, 26.61], [-6.36, 4.83, 26.93], [-4.78, 12.02, 27.53], [-4.79, 3.19, 27.83], [-8.39, 7.62, 27.65], [-6.22, 1.42, 28.68], [-6.93, 9.28, 28.67], [-7.08, 5.97, 28.88], [-8.45, 10.98, 29.46], [-8.88, 4.51, 29.69], [-14.91, 10.37, 6.61], [-1.93, 4.96, 6.77], [-13.37, 12.05, 7.46], [-13.29, 3.3, 7.6], [-3.98, 7.64, 7.66], [-1.77, 1.57, 8.6], [-15.48, 9.35, 8.7], [-2.56, 6.02, 8.81], [-4.14, 11.0, 9.52], [-4.09, 4.33, 9.7], [-13.1, 7.92, 11.6], [-13.05, 1.18, 11.88], [-14.61, 6.2, 12.44], [-1.7, 2.86, 12.66], [-15.42, 10.65, 12.71], [-13.21, 4.59, 13.67], [-3.91, 8.92, 13.72], [-3.79, 0.13, 13.93], [-15.26, 7.25, 14.5], [-2.28, 1.86, 14.78], [-15.05, 10.26, 16.59], [-2.08, 4.88, 16.87], [-13.54, 11.99, 17.43], [-13.43, 3.2, 17.65], [-4.12, 7.53, 17.7], [-1.91, 1.47, 18.66], [-15.64, 9.26, 18.71], [-2.72, 5.93, 18.92], [-4.29, 10.94, 19.49], [-4.23, 4.2, 19.77], [-13.1, 7.92, 21.58], [-13.05, 1.18, 21.86], [-14.61, 6.2, 22.43], [-1.7, 2.86, 22.64], [-15.42, 10.65, 22.69], [-13.21, 4.59, 23.65], [-3.91, 8.92, 23.7], [-3.79, 0.13, 23.92], [-15.26, 7.25, 24.48], [-2.28, 1.86, 24.76], [-15.19, 10.47, 26.53], [-2.1, 4.87, 26.89], [-13.65, 12.03, 27.4], [-13.46, 3.18, 27.6], [-4.09, 7.54, 27.99], [-1.88, 1.49, 28.71], [-15.46, 9.22, 28.95], [-2.7, 5.85, 28.99], [-4.25, 10.89, 29.58], [-4.27, 4.26, 29.92], [-10.61, 10.37, 6.61], [-10.54, 4.96, 6.77], [-9.07, 12.05, 7.46], [-8.98, 3.3, 7.6], [-12.59, 7.64, 7.66], [-10.39, 1.57, 8.6], [-11.17, 9.35, 8.7], [-11.17, 6.02, 8.81], [-12.75, 11.0, 9.52], [-12.7, 4.33, 9.7], [-8.8, 7.92, 11.6], [-8.74, 1.18, 11.88], [-10.3, 6.2, 12.44], [-10.31, 2.86, 12.66], [-11.11, 10.65, 12.71], [-8.91, 4.59, 13.67], [-12.52, 8.92, 13.72], [-12.4, 0.13, 13.93], [-10.95, 7.25, 14.5], [-10.89, 1.86, 14.78], [-10.75, 10.26, 16.59], [-10.69, 4.88, 16.87], [-9.24, 11.99, 17.43], [-9.12, 3.2, 17.65], [-12.74, 7.53, 17.7], [-10.53, 1.47, 18.66], [-11.33, 9.26, 18.71], [-11.34, 5.93, 18.92], [-12.9, 10.94, 19.49], [-12.85, 4.2, 19.77], [-8.8, 7.92, 21.58], [-8.74, 1.18, 21.86], [-10.3, 6.2, 22.43], [-10.31, 2.86, 22.64], [-11.11, 10.65, 22.69], [-8.91, 4.59, 23.65], [-12.52, 8.92, 23.7], [-12.4, 0.13, 23.92], [-10.95, 7.25, 24.48], [-10.89, 1.86, 24.76], [-10.8, 10.29, 26.64], [-10.79, 4.94, 26.77], [-9.26, 12.01, 27.42], [-9.25, 3.27, 27.67], [-12.89, 7.64, 27.7], [-10.61, 1.53, 28.67], [-11.47, 9.31, 28.74], [-11.36, 6.05, 28.82], [-12.99, 11.02, 29.53], [-12.71, 4.2, 29.66], [-8.52, 2.32, 54.83], [-10.57, 4.15, 53.95], [-9.14, 3.44, 53.92], [-8.11, 4.75, 53.68], [-9.98, 6.48, 53.31], [-8.08, 0.49, 53.34], [-13.75, 2.92, 53.1], [-5.66, 5.26, 52.72], [-9.19, 2.63, 52.39], [-7.21, 5.32, 52.43], [-11.54, 10.66, 52.15], [-10.54, 9.43, 52.01], [-7.9, 6.67, 51.92], [-2.85, 2.0, 51.77], [-11.59, 3.12, 51.74], [-5.07, 3.23, 51.38], [-7.42, 4.2, 51.19], [-10.96, 5.58, 51.11], [-8.28, 2.77, 51.02], [-7.18, 1.61, 51.11], [-11.61, 6.92, 50.53], [-13.99, 3.63, 50.56], [-4.42, 0.96, 49.97], [-9.27, 2.99, 49.81], [-10.92, 11.83, 49.65], [-8.75, 5.66, 49.49], [-10.61, 7.52, 49.33], [-4.52, 4.2, 49.29], [-13.84, 2.78, 49.12], [-12.37, 2.21, 49.08], [-6.68, 5.69, 48.24], [-5.2, 5.11, 48.19], [-10.22, 9.75, 47.97], [-8.45, 0.37, 47.96], [-10.29, 2.23, 47.78], [-3.88, 2.13, 47.65], [-9.67, 4.82, 47.37], [-5.98, 0.83, 47.26], [-5.14, 4.25, 46.75], [-7.48, 0.96, 46.73], [-11.78, 6.32, 46.31], [-10.76, 5.12, 46.25], [-8.09, 2.33, 46.19], [-11.63, 3.7, 46.05], [-7.53, 4.79, 45.79], [-9.74, 10.85, 45.78], [-12.1, 11.93, 45.52], [-11.22, 1.19, 45.38], [-4.31, 4.46, 45.32], [-3.28, 3.25, 45.26], [-11.84, 2.55, 44.84], [-9.93, 5.33, 44.82], [-13.33, 2.69, 44.31], [-5.4, 4.75, 44.2], [-11.18, 7.45, 43.92], [-9.02, 1.29, 43.79], [-10.87, 3.14, 43.61], [-9.26, 11.94, 43.6], [-9.86, 4.47, 43.38], [-8.39, 3.88, 43.33], [-6.97, 1.33, 42.53], [-5.49, 0.75, 42.48], [-10.51, 5.39, 42.26], [-4.49, 2.08, 42.26], [-6.33, 3.93, 42.07], [-12.84, 3.83, 41.95], [-9.96, 0.46, 41.67], [-10.69, 8.59, 41.56], [-9.84, 12.01, 41.05], [-3.52, 2.66, 41.02], [-12.08, 1.96, 40.61], [-11.05, 0.76, 40.55], [-4.13, 4.03, 40.49], [-7.67, 5.4, 40.35], [-7.82, 0.43, 40.08], [-10.03, 6.49, 40.08], [-3.72, 1.51, 39.82], [-7.26, 2.89, 39.68], [-4.6, 0.1, 39.61], [-12.24, 4.96, 39.55], [-7.88, 4.25, 39.14], [-10.22, 0.97, 39.11], [-9.37, 4.39, 38.61], [-5.69, 0.39, 38.49], [-11.47, 3.09, 38.22], [-5.06, 2.99, 38.09], [-6.91, 4.84, 37.9], [-9.56, 7.58, 37.89], [-10.15, 0.11, 37.68], [-13.09, 11.65, 37.63], [-2.99, 3.01, 36.78], [-10.19, 8.48, 36.74], [-10.84, 1.02, 36.57], [-13.41, 3.76, 36.53], [-11.02, 11.68, 36.38], [-8.86, 5.5, 36.22], [-6.11, 2.21, 36.09], [-10.95, 4.27, 35.88], [-10.04, 7.64, 35.3], [-12.43, 4.36, 35.32], [-8.18, 3.6, 34.76], [-7.08, 2.44, 34.86], [-8.82, 11.74, 34.78], [-7.92, 1.01, 34.67], [-3.74, 2.07, 34.2], [-10.29, 2.0, 34.5], [-12.51, 3.22, 34.1], [-11.88, 10.67, 33.88], [-9.24, 7.89, 33.85], [-8.23, 6.67, 33.74], [-12.53, 12.04, 33.4], [-6.14, 2.61, 33.52], [-9.66, 0.02, 33.07], [-10.3, 8.31, 32.77], [-7.27, 4.73, 32.53], [-9.77, 10.82, 32.47], [-7.18, 0.53, 32.19], [-6.07, 1.78, 32.03], [-4.67, 1.05, 32.07], [-6.55, 2.92, 31.04], [-4.27, 8.39, 54.83], [-6.32, 10.21, 53.95], [-4.89, 9.5, 53.92], [-16.78, 10.82, 53.68], [-1.31, 0.42, 53.31], [-3.82, 6.55, 53.34], [-9.49, 8.98, 53.1], [-14.32, 11.32, 52.72], [-4.94, 8.7, 52.39], [-15.87, 11.38, 52.43], [-2.87, 4.6, 52.15], [-1.88, 3.37, 52.01], [-12.16, 0.61, 51.92], [-11.52, 8.06, 51.77], [-7.34, 9.18, 51.74], [-13.73, 9.29, 51.38], [-16.09, 10.26, 51.19], [-6.71, 11.65, 51.11], [-4.03, 8.84, 51.02], [-2.93, 7.67, 51.11], [-2.94, 0.86, 50.53], [-9.74, 9.69, 50.56], [-13.09, 7.02, 49.97], [-5.02, 9.05, 49.81], [-2.25, 5.77, 49.65], [-4.5, 11.72, 49.49], [-1.94, 1.46, 49.33], [-13.19, 10.26, 49.29], [-9.59, 8.85, 49.12], [-8.12, 8.27, 49.08], [-15.35, 11.75, 48.24], [-13.87, 11.17, 48.19], [-1.55, 3.69, 47.97], [-4.2, 6.43, 47.96], [-6.04, 8.29, 47.78], [-12.55, 8.19, 47.65], [-5.42, 10.88, 47.37], [-14.65, 6.89, 47.26], [-13.8, 10.31, 46.75], [-3.23, 7.02, 46.73], [-3.12, 0.26, 46.31], [-6.51, 11.18, 46.25], [-3.84, 8.39, 46.19], [-7.38, 9.76, 46.05], [-16.2, 10.85, 45.79], [-13.99, 4.79, 45.78], [-3.43, 5.87, 45.52], [-6.97, 7.25, 45.38], [-12.98, 10.52, 45.32], [-11.95, 9.32, 45.26], [-7.59, 8.61, 44.84], [-5.68, 11.39, 44.82], [-9.08, 8.75, 44.31], [-14.06, 10.81, 44.2], [-2.52, 1.39, 43.92], [-4.77, 7.35, 43.79], [-6.62, 9.2, 43.61], [-13.52, 5.88, 43.6], [-5.61, 10.53, 43.38], [-4.14, 9.94, 43.33], [-2.72, 7.39, 42.53], [-14.16, 6.81, 42.48], [-6.26, 11.45, 42.26], [-13.16, 8.14, 42.26], [-15.0, 9.99, 42.07], [-8.59, 9.89, 41.95], [-5.71, 6.52, 41.67], [-2.02, 2.53, 41.56], [-14.09, 5.95, 41.05], [-12.18, 8.72, 41.02], [-7.82, 8.03, 40.61], [-6.8, 6.82, 40.55], [-12.8, 10.09, 40.49], [-16.34, 11.47, 40.35], [-3.57, 6.49, 40.08], [-1.36, 0.43, 40.08], [-12.39, 7.58, 39.82], [-15.93, 8.95, 39.68], [-13.27, 6.16, 39.61], [-7.99, 11.02, 39.55], [-16.55, 10.32, 39.14], [-5.97, 7.03, 39.11], [-5.12, 10.45, 38.61], [-14.35, 6.45, 38.49], [-7.22, 9.15, 38.22], [-13.73, 9.06, 38.09], [-15.57, 10.91, 37.9], [-0.89, 1.52, 37.89], [-5.9, 6.17, 37.68], [-4.43, 5.59, 37.63], [-11.66, 9.06, 36.77], [-1.51, 2.44, 36.75], [-6.58, 7.08, 36.57], [-9.16, 9.8, 36.53], [-2.36, 5.63, 36.37], [-4.62, 11.57, 36.23], [-14.68, 8.35, 35.94], [-6.69, 10.3, 35.87], [-1.35, 1.58, 35.32], [-8.18, 10.4, 35.33], [-3.91, 9.71, 34.7], [-15.73, 8.54, 34.77], [-13.08, 5.7, 34.74], [-3.65, 7.11, 34.64], [-12.43, 8.17, 34.15], [-6.06, 8.05, 34.49], [-8.28, 9.27, 34.09], [-3.2, 4.62, 33.95], [-13.48, 1.84, 33.87], [-12.46, 0.63, 33.77], [-3.9, 5.95, 33.44], [-14.88, 8.69, 33.34], [-5.44, 6.05, 33.13], [-1.63, 2.26, 32.8], [-15.96, 10.93, 32.52], [-14.06, 4.7, 32.48], [-3.0, 6.52, 32.16], [-14.86, 7.77, 31.94], [-13.42, 7.13, 31.86], [-15.52, 8.83, 30.91]], "relaxed_positions_A": [[-6.3, 10.37, 6.61], [-6.23, 4.96, 6.77], [-4.76, 12.05, 7.46], [-4.67, 3.3, 7.6], [-8.28, 7.64, 7.66], [-6.08, 1.57, 8.6], [-6.87, 9.35, 8.7], [-6.87, 6.02, 8.81], [-8.44, 11.0, 9.52], [-8.4, 4.33, 9.7], [-4.49, 7.92, 11.6], [-4.44, 1.18, 11.88], [-6.0, 6.2, 12.44], [-6.0, 2.86, 12.66], [-6.81, 10.65, 12.71], [-4.6, 4.59, 13.67], [-8.21, 8.92, 13.72], [-8.1, 0.13, 13.93], [-6.64, 7.25, 14.5], [-6.59, 1.86, 14.78], [-6.44, 10.26, 16.59], [-6.39, 4.88, 16.87], [-4.93, 11.99, 17.43], [-4.82, 3.2, 17.65], [-8.43, 7.53, 17.7], [-6.22, 1.47, 18.66], [-7.02, 9.26, 18.71], [-7.03, 5.93, 18.92], [-8.59, 10.94, 19.49], [-8.54, 4.2, 19.77], [-4.49, 7.92, 21.58], [-4.44, 1.18, 21.86], [-6.0, 6.2, 22.43], [-6.0, 2.86, 22.64], [-6.81, 10.65, 22.69], [-4.6, 4.59, 23.65], [-8.21, 8.92, 23.7], [-8.1, 0.13, 23.92], [-6.64, 7.25, 24.48], [-6.59, 1.86, 24.76], [-6.3, 10.28, 26.61], [-6.39, 4.83, 26.96], [-4.82, 12.02, 27.53], [-4.81, 3.18, 27.83], [-8.41, 7.59, 27.62], [-6.22, 1.41, 28.7], [-6.98, 9.25, 28.66], [-7.13, 5.96, 28.91], [-8.46, 10.99, 29.45], [-8.91, 4.47, 29.69], [-14.91, 10.37, 6.61], [-1.93, 4.96, 6.77], [-13.37, 12.05, 7.46], [-13.29, 3.3, 7.6], [-3.98, 7.64, 7.66], [-1.77, 1.57, 8.6], [-15.48, 9.35, 8.7], [-2.56, 6.02, 8.81], [-4.14, 11.0, 9.52], [-4.09, 4.33, 9.7], [-13.1, 7.92, 11.6], [-13.05, 1.18, 11.88], [-14.61, 6.2, 12.44], [-1.7, 2.86, 12.66], [-15.42, 10.65, 12.71], [-13.21, 4.59, 13.67], [-3.91, 8.92, 13.72], [-3.79, 0.13, 13.93], [-15.26, 7.25, 14.5], [-2.28, 1.86, 14.78], [-15.05, 10.26, 16.59], [-2.08, 4.88, 16.87], [-13.54, 11.99, 17.43], [-13.43, 3.2, 17.65], [-4.12, 7.53, 17.7], [-1.91, 1.47, 18.66], [-15.64, 9.26, 18.71], [-2.72, 5.93, 18.92], [-4.29, 10.94, 19.49], [-4.23, 4.2, 19.77], [-13.1, 7.92, 21.58], [-13.05, 1.18, 21.86], [-14.61, 6.2, 22.43], [-1.7, 2.86, 22.64], [-15.42, 10.65, 22.69], [-13.21, 4.59, 23.65], [-3.91, 8.92, 23.7], [-3.79, 0.13, 23.92], [-15.26, 7.25, 24.48], [-2.28, 1.86, 24.76], [-15.19, 10.44, 26.51], [-2.11, 4.86, 26.9], [-13.68, 12.03, 27.38], [-13.47, 3.17, 27.59], [-4.07, 7.54, 27.91], [-1.88, 1.48, 28.72], [-15.48, 9.25, 28.89], [-2.7, 5.86, 28.99], [-4.27, 10.9, 29.57], [-4.28, 4.26, 29.91], [-10.61, 10.37, 6.61], [-10.54, 4.96, 6.77], [-9.07, 12.05, 7.46], [-8.98, 3.3, 7.6], [-12.59, 7.64, 7.66], [-10.39, 1.57, 8.6], [-11.17, 9.35, 8.7], [-11.17, 6.02, 8.81], [-12.75, 11.0, 9.52], [-12.7, 4.33, 9.7], [-8.8, 7.92, 11.6], [-8.74, 1.18, 11.88], [-10.3, 6.2, 12.44], [-10.31, 2.86, 12.66], [-11.11, 10.65, 12.71], [-8.91, 4.59, 13.67], [-12.52, 8.92, 13.72], [-12.4, 0.13, 13.93], [-10.95, 7.25, 14.5], [-10.89, 1.86, 14.78], [-10.75, 10.26, 16.59], [-10.69, 4.88, 16.87], [-9.24, 11.99, 17.43], [-9.12, 3.2, 17.65], [-12.74, 7.53, 17.7], [-10.53, 1.47, 18.66], [-11.33, 9.26, 18.71], [-11.34, 5.93, 18.92], [-12.9, 10.94, 19.49], [-12.85, 4.2, 19.77], [-8.8, 7.92, 21.58], [-8.74, 1.18, 21.86], [-10.3, 6.2, 22.43], [-10.31, 2.86, 22.64], [-11.11, 10.65, 22.69], [-8.91, 4.59, 23.65], [-12.52, 8.92, 23.7], [-12.4, 0.13, 23.92], [-10.95, 7.25, 24.48], [-10.89, 1.86, 24.76], [-10.79, 10.27, 26.63], [-10.8, 4.92, 26.76], [-9.29, 12.01, 27.41], [-9.26, 3.25, 27.66], [-12.88, 7.62, 27.63], [-10.61, 1.52, 28.69], [-11.49, 9.29, 28.72], [-11.39, 6.03, 28.81], [-12.98, 11.03, 29.49], [-12.72, 4.17, 29.66], [-8.5, 2.32, 54.8], [-10.56, 4.14, 53.92], [-9.12, 3.43, 53.89], [-8.09, 4.75, 53.65], [-9.96, 6.47, 53.29], [-8.06, 0.48, 53.32], [-13.73, 2.91, 53.07], [-5.64, 5.26, 52.7], [-9.17, 2.63, 52.37], [-7.19, 5.32, 52.4], [-11.52, 10.65, 52.12], [-10.53, 9.42, 51.99], [-7.89, 6.67, 51.89], [-2.83, 1.99, 51.74], [-11.57, 3.11, 51.72], [-5.05, 3.23, 51.36], [-7.41, 4.19, 51.16], [-10.95, 5.58, 51.08], [-8.26, 2.77, 51.0], [-7.16, 1.6, 51.09], [-11.59, 6.92, 50.51], [-13.97, 3.62, 50.54], [-4.4, 0.95, 49.94], [-9.26, 2.99, 49.79], [-10.9, 11.83, 49.63], [-8.73, 5.65, 49.47], [-10.59, 7.51, 49.31], [-4.5, 4.19, 49.27], [-13.82, 2.78, 49.1], [-12.35, 2.2, 49.05], [-6.66, 5.68, 48.22], [-5.19, 5.1, 48.16], [-10.2, 9.74, 47.94], [-8.43, 0.37, 47.94], [-10.28, 2.22, 47.75], [-3.86, 2.12, 47.63], [-9.65, 4.81, 47.35], [-5.97, 0.82, 47.24], [-5.12, 4.24, 46.73], [-7.46, 0.95, 46.7], [-11.77, 6.32, 46.29], [-10.74, 5.11, 46.23], [-8.07, 2.32, 46.17], [-11.62, 3.7, 46.03], [-7.51, 4.78, 45.76], [-9.72, 10.84, 45.76], [-12.08, 11.93, 45.5], [-11.21, 1.18, 45.36], [-4.29, 4.45, 45.29], [-3.26, 3.25, 45.23], [-11.82, 2.54, 44.82], [-9.91, 5.32, 44.79], [-13.31, 2.68, 44.29], [-5.38, 4.74, 44.17], [-11.17, 7.44, 43.9], [-9.0, 1.28, 43.77], [-10.85, 3.13, 43.58], [-9.25, 11.93, 43.58], [-9.84, 4.46, 43.36], [-8.37, 3.88, 43.31], [-6.95, 1.33, 42.51], [-5.48, 0.74, 42.46], [-10.49, 5.39, 42.24], [-4.47, 2.07, 42.24], [-6.32, 3.92, 42.05], [-12.82, 3.82, 41.92], [-9.94, 0.46, 41.65], [-10.67, 8.59, 41.53], [-9.82, 12.01, 41.02], [-3.5, 2.66, 41.0], [-12.06, 1.96, 40.59], [-11.03, 0.75, 40.53], [-4.11, 4.02, 40.46], [-7.66, 5.4, 40.32], [-7.81, 0.42, 40.06], [-10.01, 6.48, 40.06], [-3.7, 1.51, 39.79], [-7.25, 2.88, 39.65], [-4.58, 0.09, 39.59], [-12.22, 4.95, 39.53], [-7.86, 4.25, 39.11], [-10.2, 0.96, 39.09], [-9.35, 4.38, 38.58], [-5.67, 0.39, 38.47], [-11.46, 3.09, 38.19], [-5.04, 2.99, 38.07], [-6.89, 4.84, 37.88], [-9.54, 7.58, 37.87], [-10.13, 0.1, 37.65], [-13.08, 11.64, 37.6], [-2.98, 3.01, 36.77], [-10.17, 8.48, 36.73], [-10.82, 1.02, 36.55], [-13.4, 3.76, 36.52], [-11.01, 11.67, 36.36], [-8.85, 5.51, 36.2], [-6.13, 2.21, 36.1], [-10.93, 4.26, 35.87], [-10.04, 7.64, 35.28], [-12.42, 4.36, 35.3], [-8.18, 3.6, 34.75], [-7.08, 2.44, 34.86], [-8.82, 11.75, 34.77], [-7.93, 1.01, 34.67], [-3.73, 2.07, 34.18], [-10.29, 2.0, 34.46], [-12.52, 3.21, 34.08], [-11.86, 10.66, 33.9], [-9.23, 7.89, 33.83], [-8.22, 6.67, 33.72], [-12.53, 12.03, 33.41], [-6.14, 2.6, 33.52], [-9.67, -0.01, 33.08], [-10.3, 8.31, 32.75], [-7.27, 4.72, 32.53], [-9.77, 10.82, 32.48], [-7.19, 0.52, 32.2], [-6.08, 1.77, 32.02], [-4.67, 1.04, 32.06], [-6.56, 2.91, 31.05], [-4.25, 8.38, 54.8], [-6.3, 10.2, 53.92], [-4.87, 9.49, 53.89], [-16.76, 10.81, 53.65], [-1.29, 0.41, 53.29], [-3.81, 6.54, 53.32], [-9.48, 8.97, 53.07], [-14.31, 11.32, 52.7], [-4.92, 8.69, 52.37], [-15.86, 11.38, 52.4], [-2.85, 4.59, 52.12], [-1.86, 3.36, 51.99], [-12.14, 0.6, 51.89], [-11.5, 8.05, 51.74], [-7.32, 9.17, 51.72], [-13.72, 9.29, 51.36], [-16.07, 10.26, 51.16], [-6.69, 11.64, 51.08], [-4.01, 8.83, 51.0], [-2.91, 7.66, 51.09], [-2.92, 0.85, 50.51], [-9.72, 9.68, 50.54], [-13.07, 7.02, 49.94], [-5.0, 9.05, 49.79], [-2.23, 5.77, 49.63], [-4.48, 11.71, 49.47], [-1.93, 1.45, 49.31], [-13.17, 10.25, 49.27], [-9.57, 8.84, 49.1], [-8.1, 8.26, 49.05], [-15.33, 11.74, 48.22], [-13.85, 11.16, 48.16], [-1.53, 3.68, 47.94], [-4.18, 6.43, 47.94], [-6.02, 8.28, 47.75], [-12.53, 8.18, 47.63], [-5.4, 10.88, 47.35], [-14.63, 6.88, 47.24], [-13.78, 10.3, 46.73], [-3.21, 7.02, 46.7], [-3.1, 0.25, 46.29], [-6.49, 11.17, 46.23], [-3.82, 8.38, 46.17], [-7.36, 9.76, 46.03], [-16.18, 10.84, 45.76], [-13.97, 4.78, 45.76], [-3.41, 5.87, 45.5], [-6.96, 7.24, 45.36], [-12.96, 10.51, 45.29], [-11.93, 9.31, 45.23], [-7.57, 8.61, 44.82], [-5.66, 11.38, 44.79], [-9.06, 8.74, 44.29], [-14.04, 10.81, 44.17], [-2.5, 1.38, 43.9], [-4.75, 7.35, 43.77], [-6.6, 9.2, 43.58], [-13.5, 5.87, 43.58], [-5.59, 10.52, 43.36], [-4.12, 9.94, 43.31], [-2.7, 7.39, 42.51], [-14.14, 6.8, 42.46], [-6.24, 11.45, 42.24], [-13.14, 8.13, 42.24], [-14.98, 9.98, 42.05], [-8.57, 9.88, 41.92], [-5.69, 6.52, 41.65], [-2.01, 2.52, 41.53], [-14.08, 5.95, 41.02], [-12.17, 8.72, 41.0], [-7.81, 8.02, 40.59], [-6.78, 6.81, 40.53], [-12.78, 10.08, 40.46], [-16.32, 11.46, 40.32], [-3.55, 6.48, 40.06], [-1.35, 0.42, 40.06], [-12.37, 7.57, 39.79], [-15.91, 8.94, 39.65], [-13.25, 6.15, 39.59], [-7.97, 11.01, 39.53], [-16.53, 10.31, 39.11], [-5.95, 7.02, 39.09], [-5.1, 10.44, 38.58], [-14.34, 6.45, 38.47], [-7.21, 9.15, 38.19], [-13.71, 9.05, 38.07], [-15.56, 10.9, 37.88], [-0.87, 1.51, 37.87], [-5.88, 6.16, 37.65], [-4.41, 5.58, 37.6], [-11.65, 9.06, 36.77], [-1.5, 2.43, 36.73], [-6.56, 7.08, 36.55], [-9.15, 9.8, 36.52], [-2.34, 5.61, 36.35], [-4.6, 11.57, 36.21], [-14.67, 8.34, 35.94], [-6.67, 10.3, 35.86], [-1.35, 1.58, 35.3], [-8.17, 10.41, 35.31], [-3.91, 9.7, 34.7], [-15.72, 8.53, 34.77], [-13.07, 5.7, 34.73], [-3.65, 7.1, 34.65], [-12.43, 8.17, 34.14], [-6.05, 8.06, 34.46], [-8.28, 9.27, 34.08], [-3.19, 4.6, 33.97], [-13.47, 1.84, 33.85], [-12.45, 0.62, 33.75], [-3.89, 5.94, 33.45], [-14.87, 8.67, 33.35], [-5.44, 6.03, 33.15], [-1.63, 2.25, 32.78], [-15.96, 10.9, 32.51], [-14.07, 4.7, 32.47], [-2.99, 6.5, 32.18], [-14.86, 7.76, 31.93], [-13.42, 7.13, 31.85], [-15.54, 8.82, 30.91]], "largest_force_eV_per_A": 0.073}, "notes_on_the_results": {"warnings": ["SrSiO₃'s bare levels, and so the dipole, are those of its partly filled plane, and may be far from a real surface's. So may the line-up, where the crystals hardly bond."]}, "run_times": ["structure search with the learned potential PET-MAD and D3 (390 atoms): 1,364 s on 16 vCPUs (Intel Xeon).", "r²SCAN+rVV10 potentials and edges of a bulk crystal in our DFT code, 2 runs (20 to 30 atoms): 7 to 16 s each on 16 vCPUs (AMD EPYC).", "HSE06 band edges of a bulk crystal in our DFT code (20 atoms): 35 s on 16 vCPUs (AMD EPYC).", "HSE06 band edges of a bulk crystal in our DFT code (30 atoms): 9 s on 60 vCPUs (AMD EPYC).", "r²SCAN+rVV10 relaxation of a slab in our DFT code (390 atoms): 1,446 s on 60 vCPUs (Intel Xeon).", "r²SCAN+rVV10 single point of a slab in our DFT code (390 atoms): 603 s on 60 vCPUs (Intel Xeon).", "r²SCAN+rVV10 relaxation of a slab in our DFT code, 2 runs (150 to 240 atoms): 472 to 738 s each on 16 vCPUs (Intel Xeon).", "r²SCAN+rVV10 single point of a slab in our DFT code, 2 runs (150 to 240 atoms): 270 to 552 s each on 16 vCPUs (Intel Xeon)."]}